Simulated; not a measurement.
{"material": "Pm-3m LaPb₃(100) on P2/c InTaO₄(11-1)", "family": "metals on semiconductors and insulators", "design": {"substrate": "InTaO4", "film": "LaPb3", "fit": 1}, "method": "One abrupt interface between two stoichiometric slabs in vacuum, at 0 K, with the film strained to the substrate. Indices are on the axes of each space group's standard setting. Each crystal was relaxed beforehand in r²SCAN+rVV10 in VASP. The learned potential PET-MAD ranked its faces and endings, and with D3 chose the arrangement, and but for magnetic metals and some other magnets set the film's thinning and inner displacements and each slab's far face, which DFT holds as they are. r²SCAN+rVV10 in our DFT code (PAW, 480 eV, dipole correction) relaxed up to 6 Å on each side of the interface, and the same atoms of each slab alone, for up to three pairs of endings. The values are those of the pair with the highest work of separation less the cost of its two cuts, which is the potential's less what the bare slabs gain in DFT. Band edges are those of the unstrained bulk crystals in HSE06, plus any spin–orbit shift from r²SCAN in VASP, lined up by the atoms' potentials in each slab's middle, and followed to the interface along any field there.", "check_against_measurements": {"summary": "The barriers were compared with published measurements on 249 pairs, whatever face was measured and with a pair's two barriers related by its measured gap, and were 0.45 eV off for electrons and 0.53 for holes (root mean square), with the largest misses on wide gaps. Their differences between two substrates under one metal beat predicting none, though for electrons only narrowly without the gaps of over 5 eV, but those between two metals on one substrate didn't: they were 0.44 eV off against 0.38, though 70% of those measured at 0.2 eV or more had the right sign. The works were compared with those of 62 pairs, mostly from liquid drops on ceramics or glass and then raised by 28% (the median by which the solid metals' calculated surface energies exceed their liquids' measured surface tensions), and were 0.76 J/m² too high on average, most of all on nitrides, SiC and diamond, and their differences were worse than predicting none (1.04 against 0.54 J/m²). The dipole is unchecked. Where two metals' barriers were calculated to differ by 0.65 eV or more, the measured difference was typically a third of that, so a ranking of metals is the calculation's, and may not hold in real contacts. The 25 electron barriers that were calculated at 0.6 eV or less, with 1.5 eV or more for holes, were 0.5 eV too low on average. About a fifth of the library was added after this comparison: most of its magnets, ordered alloys and semimetals, every crystal of over 24 atoms, and those with Pr, Nd or a noble gas. Eleven electron barriers with those metals, seven of them Cr's, were then 0.77 eV off, or 0.43 without Cr on BN, which was 2.2 eV too low. Three more were stopped unfinished.", "properties": {"electron barrier": {"bar": "missed, with an error in a change of substrate of 0.63 eV, against a bar of 0.40 and 1.31 for predicting no change", "least_change_taken_as_resolved": "0.65 eV"}, "hole barrier": {"bar": "missed, with an error in a change of substrate of 0.80 eV, against a bar of 0.40 and 1.71 for predicting no change", "least_change_taken_as_resolved": "0.8 eV"}}, "failed": {"a barrier's change between two metals on one substrate": "an error of 0.44 eV, against a bar of 0.40 and 0.38 for predicting no change", "work of separation": "an error in a change of 1.04 J/m², against a bar of 0.45 and 0.54 for predicting no change"}}, "known_limit": "Against measurements of liquid metals on crystals with a gap, this method's works of separation did worse than predicting no change. They are those of ideal, clean faces, and can be many times the measured ones, above all on diamond, SiC and nitrides.", "warnings": ["Nothing tests how far the two crystals would react in time, or whether this interface could be grown. Other faces, endings or oxygen contents can give very different values."], "caution": "Some of these results are doubtful; see the notes after them.", "substrate": {"formula": "InTaO4", "space_group": "P2/c", "lattice_lengths_A": [4.837, 5.782, 5.162], "face": "(11-1)", "cells_in_the_ending": 1, "outer_planes_before_relaxing": "O₂, O at 0.4 Å, InTaO at 1.0 Å, InTaO at 1.3 Å", "on_the_relaxed_bare_face": "each element's outermost atom lies at a depth of 0.0 Å for O, 0.8 Å for In and 0.9 Å for Ta", "hse06_gap_eV": 5.36, "r2scan_rvv10_gap_without_spin_orbit_coupling_eV": 4.31, "spin_orbit_coupling_included": true, "bare_ionisation_energy_eV": 8.55, "bare_electron_affinity_eV": 3.19}, "film": {"formula": "LaPb3", "space_group": "Pm-3m", "lattice_lengths_A": [4.921, 4.921, 4.921], "face": "(100)", "cells_in_the_ending": 1, "outer_planes_before_relaxing": "LaPb, Pb₂ at 2.5 Å", "on_the_relaxed_bare_face": "each element's outermost atom lies at a depth of 0.0 Å for Pb and 0.3 Å for La", "note": "The lattice lengths are the unstrained crystal's, and the bare levels the strained film's.", "bare_work_function_eV": 3.31}, "fit": "4 cells of LaPb₃(100) on 2 of InTaO₄(11-1), with [011] along [101], in 95.0 Å² and 192 atoms; the film is strained by +1.3% and −3.1% in the plane and +1.3% along its normal", "values": {"electron_barrier_eV": 1.43, "hole_barrier_eV": 3.92, "work_of_separation_J_per_m2": 1.78, "shortest_distance_across_A": 2.2, "interface_dipole_eV": -1.31}, "standard_errors": {}, "definitions": {"electron_barrier_eV": "The substrate's conduction edge less the Fermi level.", "hole_barrier_eV": "The Fermi level less the substrate's valence edge.", "work_of_separation_J_per_m2": "The energy to part the interface into two relaxed slabs, with the film still strained.", "shortest_distance_across_A": "The shortest distance between an atom of the substrate and one of the film.", "interface_dipole_eV": "How far joining raises the film's levels against the substrate's, from where a common vacuum level puts them."}, "search": ["the learned potential PET-MAD, with D3's dispersion, relaxed 32 placings of 2 pairs of endings, and has a work of separation of 1.75 J/m² for this one", "InTaO₄ ends, before relaxing and in one cell of its face, in O₂, O at 0.4 Å, InTaO at 1.0 Å, InTaO at 1.3 Å", "LaPb₃ ends, before relaxing and in one cell of its face, in LaPb, Pb₂ at 2.5 Å"], "other_endings": ["in the same DFT with LaPb₃ ending in Pb₂, LaPb at 2.5 Å, which ranks 1.19 J/m² behind: electron barrier 1.76 eV, hole barrier 3.60 eV, dipole −0.81 eV and work of separation 0.61 J/m², with a bare work function of 4.13 eV for LaPb₃ and Pb–O nearest across (its joined cell's furthest atom, of Pb, moved 0.29 Å)"], "bonding": "shortest distance across 2.20 Å (La–O, the film's atom first); contacts within 1.17 times their covalent radii and 0.7 Å of both atoms' shortest: La–O 10.5 per nm² at 2.20–2.65 Å, Pb–In 2.1 per nm² at 3.07–3.28 Å, Pb–Ta 1.1 per nm² at 3.60 Å", "structure": {"cell_A": [[6.992, 0.0, 0.0], [-0.464, 13.59, 0.0], [0.0, 0.0, 46.08]], "symbols": "O O O Ta In O O In Ta O O O O O O Ta In O O In Ta O O O O O O Ta In O O In Ta O O O O O O Ta In O O In Ta O O O O O O Ta In O O In Ta O O O O O O Ta In O O In Ta O O O O O O Ta In O O In Ta O O O O O O Ta In O O In Ta O O O O O O Ta In O O In Ta O O O O O O Ta In O O In Ta O O O O O O Ta In O O In Ta O O O O O O Ta In O O In Ta O O O Pb Pb La Pb Pb Pb La Pb Pb Pb La Pb Pb Pb La Pb Pb Pb La Pb Pb Pb La Pb Pb Pb La Pb Pb Pb La Pb Pb Pb La Pb Pb Pb La Pb Pb Pb La Pb Pb Pb La Pb", "substrate_atoms": 144, "positions_from_the_learned_potential_A": [[2.05, 0.81, 6.94], [4.73, 0.9, 7.07], [0.13, 2.93, 7.2], [6.76, 6.57, 7.88], [5.14, 2.87, 7.76], [3.05, 3.4, 7.77], [5.32, 5.09, 7.78], [3.32, 5.52, 8.31], [1.53, 2.2, 8.09], [1.2, 5.46, 8.64], [0.23, 0.72, 8.97], [3.01, 0.87, 9.29], [5.35, 2.68, 9.88], [1.13, 2.79, 10.02], [3.48, 4.8, 10.33], [6.79, 1.38, 10.79], [1.38, 4.74, 10.79], [6.3, 5.24, 10.95], [5.37, 0.14, 11.09], [3.29, 0.63, 11.34], [4.91, 3.99, 11.29], [1.18, 0.56, 11.78], [3.49, 2.6, 12.03], [6.29, 2.71, 12.2], [1.63, 4.55, 12.93], [4.43, 4.65, 13.1], [6.75, 6.7, 13.36], [3.03, 3.24, 13.85], [4.66, 6.62, 13.86], [6.3, 0.32, 14.01], [1.62, 2.02, 14.15], [6.52, 2.51, 14.3], [1.16, 5.89, 14.32], [4.44, 2.42, 14.81], [6.76, 4.48, 15.07], [2.56, 4.58, 15.24], [4.89, 6.42, 15.97], [0.7, 6.53, 16.14], [6.75, 1.79, 16.39], [6.29, 5.12, 16.89], [4.66, 1.7, 16.9], [2.57, 2.19, 17.05], [4.88, 3.89, 17.19], [2.8, 4.39, 17.34], [1.16, 0.97, 17.35], [0.71, 4.3, 17.85], [3.03, 6.36, 18.11], [5.83, 6.46, 18.28], [4.89, 1.5, 19.0], [0.69, 1.6, 19.2], [3.01, 3.67, 19.44], [6.3, 0.18, 19.94], [0.92, 3.6, 19.86], [5.84, 4.09, 20.07], [1.16, 5.77, 20.25], [6.05, 6.26, 20.37], [4.46, 2.86, 20.34], [3.96, 6.18, 20.93], [2.98, 1.4, 21.1], [5.81, 1.55, 21.34], [1.11, 3.41, 22.0], [3.98, 3.45, 22.15], [6.36, 5.61, 22.48], [2.54, 2.23, 22.77], [4.07, 5.66, 23.08], [0.67, 5.6, 25.02], [1.21, 1.0, 23.53], [6.01, 1.35, 23.42], [0.4, 4.51, 23.56], [3.86, 1.56, 24.1], [6.08, 3.36, 24.21], [2.15, 3.58, 24.25], [5.31, 7.6, 6.94], [1.0, 7.7, 7.07], [3.4, 9.72, 7.2], [3.04, 13.36, 7.88], [1.41, 9.67, 7.76], [6.31, 10.2, 7.77], [1.59, 11.88, 7.78], [-0.41, 12.31, 8.31], [4.8, 8.99, 8.09], [4.47, 12.25, 8.64], [3.49, 7.52, 8.97], [6.28, 7.67, 9.29], [1.62, 9.48, 9.88], [4.39, 9.59, 10.02], [-0.25, 11.59, 10.33], [3.06, 8.18, 10.79], [4.65, 11.53, 10.79], [2.57, 12.03, 10.95], [1.64, 6.93, 11.09], [6.55, 7.43, 11.34], [1.18, 10.79, 11.29], [4.44, 7.35, 11.78], [-0.23, 9.4, 12.03], [2.56, 9.5, 12.2], [4.89, 11.34, 12.93], [0.7, 11.45, 13.1], [3.02, 13.5, 13.36], [6.29, 10.04, 13.85], [0.93, 13.41, 13.86], [2.57, 7.11, 14.01], [4.88, 8.81, 14.15], [2.8, 9.31, 14.3], [4.43, 12.68, 14.32], [0.71, 9.22, 14.81], [3.03, 11.27, 15.07], [5.83, 11.38, 15.24], [1.17, 13.22, 15.97], [3.96, 13.32, 16.14], [3.02, 8.58, 16.39], [2.56, 11.91, 16.89], [0.93, 8.49, 16.9], [5.84, 8.99, 17.05], [1.15, 10.69, 17.19], [6.06, 11.18, 17.34], [4.43, 7.76, 17.35], [3.97, 11.1, 17.85], [6.29, 13.15, 18.11], [2.1, 13.26, 18.28], [1.17, 8.3, 19.0], [3.96, 8.4, 19.2], [6.28, 10.47, 19.43], [2.57, 7.0, 19.94], [4.17, 10.39, 19.85], [2.1, 10.85, 20.1], [4.38, 12.59, 20.25], [2.26, 13.02, 20.35], [0.69, 9.62, 20.35], [0.21, 12.99, 20.99], [6.28, 8.23, 21.13], [2.06, 8.31, 21.34], [4.46, 10.26, 21.92], [0.25, 10.26, 22.2], [2.54, 12.41, 22.45], [5.78, 8.91, 22.91], [0.48, 12.13, 23.17], [5.37, 12.85, 23.09], [4.34, 7.81, 23.19], [2.3, 8.95, 23.42], [4.03, 11.61, 23.26], [0.09, 8.22, 24.09], [3.41, 12.07, 25.05], [5.14, 10.24, 24.31], [5.96, 1.82, 39.14], [5.85, 5.21, 39.09], [4.14, 3.52, 36.31], [0.66, 3.52, 36.83], [5.96, 1.81, 33.96], [5.84, 5.21, 33.96], [4.15, 3.51, 31.47], [0.66, 3.51, 31.47], [5.95, 1.9, 29.13], [5.77, 5.23, 28.75], [4.07, 3.6, 25.64], [0.7, 3.18, 26.91], [5.72, 8.62, 39.14], [5.62, 12.01, 39.09], [3.91, 10.31, 36.31], [0.42, 10.31, 36.83], [5.73, 8.61, 33.96], [5.61, 12.01, 33.96], [3.92, 10.31, 31.47], [0.42, 10.31, 31.47], [5.68, 8.6, 28.98], [5.64, 12.01, 29.01], [3.97, 10.3, 26.42], [0.34, 11.0, 26.26], [2.34, 5.22, 39.14], [2.24, 8.61, 39.09], [0.53, 6.91, 36.31], [4.04, 6.91, 36.83], [2.35, 5.21, 33.96], [2.23, 8.61, 33.96], [0.54, 6.91, 31.47], [4.04, 6.91, 31.47], [2.38, 5.24, 28.82], [2.22, 8.62, 28.96], [0.4, 7.41, 26.21], [3.92, 6.89, 26.44], [2.11, 12.01, 39.14], [2.47, 1.82, 39.09], [0.76, 0.12, 36.31], [4.27, 0.12, 36.83], [2.11, 12.01, 33.96], [2.46, 1.81, 33.96], [0.77, 0.11, 31.47], [4.27, 0.11, 31.47], [2.06, 12.09, 28.85], [2.76, 1.74, 28.8], [2.46, 0.2, 25.57], [5.98, 0.32, 26.45]], "relaxed_positions_A": [[2.05, 0.81, 6.94], [4.73, 0.9, 7.07], [0.13, 2.93, 7.2], [6.76, 6.57, 7.88], [5.14, 2.87, 7.76], [3.05, 3.4, 7.77], [5.32, 5.09, 7.78], [3.32, 5.52, 8.31], [1.53, 2.2, 8.09], [1.2, 5.46, 8.64], [0.23, 0.72, 8.97], [3.01, 0.87, 9.29], [5.35, 2.68, 9.88], [1.13, 2.79, 10.02], [3.48, 4.8, 10.33], [6.79, 1.38, 10.79], [1.38, 4.74, 10.79], [6.3, 5.24, 10.95], [5.37, 0.14, 11.09], [3.29, 0.63, 11.34], [4.91, 3.99, 11.29], [1.18, 0.56, 11.78], [3.49, 2.6, 12.03], [6.29, 2.71, 12.2], [1.63, 4.55, 12.93], [4.43, 4.65, 13.1], [6.75, 6.7, 13.36], [3.03, 3.24, 13.85], [4.66, 6.62, 13.86], [6.3, 0.32, 14.01], [1.62, 2.02, 14.15], [6.52, 2.51, 14.3], [1.16, 5.89, 14.32], [4.44, 2.42, 14.81], [6.76, 4.48, 15.07], [2.56, 4.58, 15.24], [4.89, 6.42, 15.97], [0.7, 6.53, 16.14], [6.75, 1.79, 16.39], [6.29, 5.12, 16.89], [4.66, 1.7, 16.9], [2.57, 2.19, 17.05], [4.88, 3.89, 17.19], [2.8, 4.39, 17.34], [1.16, 0.97, 17.35], [0.71, 4.3, 17.85], [3.03, 6.36, 18.11], [5.83, 6.46, 18.28], [4.89, 1.5, 19.0], [0.69, 1.61, 19.17], [3.02, 3.66, 19.43], [6.3, 0.18, 19.96], [0.93, 3.59, 19.89], [5.85, 4.08, 20.06], [1.17, 5.77, 20.26], [6.06, 6.26, 20.39], [4.45, 2.86, 20.36], [3.96, 6.19, 20.93], [3.0, 1.39, 21.09], [5.81, 1.54, 21.35], [1.11, 3.38, 22.01], [3.97, 3.45, 22.14], [6.34, 5.6, 22.48], [2.52, 2.17, 22.8], [4.12, 5.64, 23.09], [0.75, 5.59, 24.98], [1.24, 0.93, 23.54], [6.01, 1.3, 23.46], [0.4, 4.48, 23.55], [3.85, 1.56, 24.1], [6.08, 3.36, 24.23], [2.13, 3.52, 24.26], [5.31, 7.6, 6.94], [1.0, 7.7, 7.07], [3.4, 9.72, 7.2], [3.04, 13.36, 7.88], [1.41, 9.67, 7.76], [6.31, 10.2, 7.77], [1.59, 11.88, 7.78], [-0.41, 12.31, 8.31], [4.8, 8.99, 8.09], [4.47, 12.25, 8.64], [3.49, 7.52, 8.97], [6.28, 7.67, 9.29], [1.62, 9.48, 9.88], [4.39, 9.59, 10.02], [-0.25, 11.59, 10.33], [3.06, 8.18, 10.79], [4.65, 11.53, 10.79], [2.57, 12.03, 10.95], [1.64, 6.93, 11.09], [6.55, 7.43, 11.34], [1.18, 10.79, 11.29], [4.44, 7.35, 11.78], [-0.23, 9.4, 12.03], [2.56, 9.5, 12.2], [4.89, 11.34, 12.93], [0.7, 11.45, 13.1], [3.02, 13.5, 13.36], [6.29, 10.04, 13.85], [0.93, 13.41, 13.86], [2.57, 7.11, 14.01], [4.88, 8.81, 14.15], [2.8, 9.31, 14.3], [4.43, 12.68, 14.32], [0.71, 9.22, 14.81], [3.03, 11.27, 15.07], [5.83, 11.38, 15.24], [1.17, 13.22, 15.97], [3.96, 13.32, 16.14], [3.02, 8.58, 16.39], [2.56, 11.91, 16.89], [0.93, 8.49, 16.9], [5.84, 8.99, 17.05], [1.15, 10.69, 17.19], [6.06, 11.18, 17.34], [4.43, 7.76, 17.35], [3.97, 11.1, 17.85], [6.29, 13.15, 18.11], [2.1, 13.26, 18.28], [1.17, 8.3, 19.0], [3.96, 8.4, 19.18], [6.29, 10.46, 19.42], [2.57, 7.01, 19.95], [4.19, 10.38, 19.87], [2.11, 10.84, 20.09], [4.4, 12.57, 20.25], [2.27, 13.0, 20.38], [0.69, 9.62, 20.38], [0.23, 12.99, 20.92], [6.29, 8.22, 21.14], [2.07, 8.31, 21.34], [4.46, 10.2, 21.94], [0.28, 10.25, 22.22], [2.56, 12.37, 22.48], [5.82, 8.87, 22.95], [0.56, 12.05, 23.39], [5.47, 12.8, 23.05], [4.34, 7.8, 23.23], [2.31, 8.93, 23.47], [4.09, 11.59, 23.25], [0.15, 8.17, 24.1], [3.5, 12.06, 25.04], [5.19, 10.22, 24.3], [5.9, 1.85, 39.2], [5.8, 5.24, 39.15], [4.09, 3.55, 36.37], [0.6, 3.55, 36.89], [5.91, 1.84, 34.02], [5.79, 5.24, 34.02], [4.1, 3.54, 31.53], [0.6, 3.54, 31.53], [5.81, 1.87, 29.03], [5.79, 5.28, 28.86], [4.04, 3.64, 25.64], [0.69, 3.31, 26.94], [5.67, 8.65, 39.2], [5.56, 12.04, 39.15], [3.86, 10.34, 36.37], [0.37, 10.34, 36.89], [5.67, 8.64, 34.02], [5.56, 12.04, 34.02], [3.87, 10.34, 31.53], [0.37, 10.34, 31.53], [5.63, 8.65, 29.01], [5.57, 12.1, 28.95], [3.97, 10.27, 26.43], [0.41, 10.88, 26.45], [2.29, 5.25, 39.2], [2.18, 8.64, 39.15], [0.48, 6.94, 36.37], [3.98, 6.95, 36.89], [2.29, 5.24, 34.02], [2.18, 8.64, 34.02], [0.49, 6.94, 31.53], [3.98, 6.94, 31.53], [2.37, 5.3, 28.88], [2.17, 8.68, 28.98], [0.45, 7.34, 26.27], [3.98, 6.91, 26.43], [2.06, 12.05, 39.2], [2.42, 1.85, 39.15], [0.71, 0.15, 36.37], [4.22, 0.15, 36.89], [2.06, 12.04, 34.02], [2.41, 1.84, 34.02], [0.72, 0.15, 31.53], [4.22, 0.15, 31.53], [2.1, 12.1, 28.94], [2.6, 1.74, 28.92], [2.62, 0.19, 25.68], [6.26, 0.38, 26.38]], "largest_force_eV_per_A": 0.03}, "notes_on_the_results": {"warnings": ["The joined cell has rearranged, moving an atom of O in InTaO₄ by 2.3 Å and an atom of La in LaPb₃ by 2.1 Å, and another search could end elsewhere.", "The crystals have begun to react or mix, and the values include that. These atoms have lost at least half of their shortest bonds to their own crystal, and are bonded to the other: 2 O of InTaO₄ (from In to La)."]}, "run_times": ["structure search with the learned potential PET-MAD and D3 (192 atoms): 344 s on 16 vCPUs (Intel Xeon).", "r²SCAN+rVV10 potentials and edges of a bulk crystal in our DFT code (12 atoms): 5 s on 16 vCPUs (AMD EPYC).", "HSE06 band edges of a bulk crystal in our DFT code (12 atoms): 8 s on 16 vCPUs (AMD EPYC).", "r²SCAN+rVV10 relaxation of a slab in our DFT code, 5 runs (48 to 192 atoms): 37 to 622 s each on 16 vCPUs (AMD EPYC, Intel Xeon).", "r²SCAN+rVV10 single point of a slab in our DFT code, 2 runs (192 atoms): 476 to 554 s each on 60 vCPUs (Intel Xeon).", "r²SCAN+rVV10 single point of a slab in our DFT code, 3 runs (48 to 144 atoms): 73 to 227 s each on 16 vCPUs (AMD EPYC, Intel Xeon)."]}